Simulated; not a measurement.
{"series": "Pairs of B on a site of Mg with a defect on a site of O in rock-salt MgO, at the charge +1", "what_changes": "the partner", "about": "These values are gathered from the members' own records, and the series may have further members that aren't given here. A pair of members is compared in the methods that have both. The methods disagree on it if two put it in opposite orders, each by more than any stated margin, and it's otherwise too close to tell if one is within that margin. Signs are counted likewise. A percentage is null where the mean size is within the margin. Agreement between methods doesn't show that they're right.", "quantities": [{"quantity": "the relaxation volume with the Fermi level tied to the conduction band's edge, in Å³", "methods_and_checks": ["Plane-wave PAW DFT, from supercells' stresses, with each method on its own lattice. Against measurements, and as a share of their mean size, HSE06 missed the volumes of 12 dopants in Si, Ge, GaAs and diamond by 20% on average, the pressure shifts of 16 levels in Si, Ge, GaAs and InP by 19%, and the traceless dipoles of 6 defects in Si and diamond by 26%, with every clear sign right. Most of those levels' shifts are largely the band's own. No other host was checked, and so no oxide or nitride."], "members": [{"member": "F on a site of O", "HSE06": 13.4, "DD-r²SCAN": 12.8, "r²SCAN": 12.7}, {"member": "a vacancy of O", "HSE06": 13.8, "DD-r²SCAN": 13.4, "r²SCAN": 13.2}], "agreement": {"margin": 0.7, "all methods": {"on_each_member's_sign": {"agree": 2, "disagree": 0}, "on_each_pair's_order": {"agree": 0, "disagree": 0, "too_close_to_tell": 1}}, "DD-r²SCAN against HSE06": {"on_each_member's_sign": {"agree": 2, "disagree": 0}, "on_each_pair's_order": {"agree": 0, "disagree": 0, "too_close_to_tell": 1}, "mean_difference": -0.5, "mean_absolute_difference_as_percent_of_the_mean_size": 3.7, "mean_absolute_difference_in_changes_between_members_as_percent_of_their_mean_size": null}, "r²SCAN against HSE06": {"on_each_member's_sign": {"agree": 2, "disagree": 0}, "on_each_pair's_order": {"agree": 0, "disagree": 0, "too_close_to_tell": 1}, "mean_difference": -0.65, "mean_absolute_difference_as_percent_of_the_mean_size": 4.8, "mean_absolute_difference_in_changes_between_members_as_percent_of_their_mean_size": null}}}]}